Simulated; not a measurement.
{"material": "Cmce LaOS(201) on Fm-3m CaF₂(110)", "family": "junctions of semiconductors and insulators", "design": {"substrate": "CaF2", "film": "LaOS", "fit": 1}, "method": "One abrupt interface between two stoichiometric slabs in vacuum, at 0 K, with the film strained to the substrate. Indices are on the axes of each space group's standard setting. Each crystal was relaxed beforehand in r²SCAN+rVV10 in VASP. The learned potential PET-MAD ranked its faces and endings, and with D3 chose the arrangement, and but for magnetic metals and some other magnets set the film's thinning and inner displacements and each slab's far face, which DFT holds as they are. r²SCAN+rVV10 in our DFT code (PAW, 480 eV, dipole correction) relaxed up to 6 Å on each side of the interface, and the same atoms of each slab alone, for up to three pairs of endings. The values are those of the pair with the highest work of separation less the cost of its two cuts, which is the potential's less what the bare slabs gain in DFT. Band edges are those of the unstrained bulk crystals in HSE06, plus any spin–orbit shift from r²SCAN in VASP, lined up by the atoms' potentials in each slab's middle, and followed to the interface along any field there.", "check_against_measurements": {"summary": "The valence offsets were compared with published measurements on 103 pairs, whatever face was measured, and the conduction offsets on 40, many of them derived from measured gaps. They were 0.91 and 0.93 eV off (root mean square). Half of the valence offsets were within 0.38 eV, but 19 missed by over 1 eV, and the worst by 3.9 eV. Sorted afterwards, those with a face that is said to be made neutral by a partly filled plane, or with a warning of a field, did no better than predicting no change, and those with a gap of over 6 eV were about 1.2 eV off. The work and the dipole are unchecked. About a fifth of the library was added after this comparison: most of its magnets, ordered alloys and semimetals, every crystal of over 24 atoms, and those with Pr, Nd or a noble gas.", "properties": {"valence offset": {"bar": "missed, with a mean error in a change of 0.92 eV, against a bar of 0.35 and 1.76 for predicting no change", "least_change_taken_as_resolved": "0.95 eV"}, "conduction offset": {"bar": "missed, with a mean error in a change of 0.70 eV, against a bar of 0.35 and 1.42 for predicting no change", "least_change_taken_as_resolved": "0.95 eV"}}}, "known_limit": "Our DFT code often warns that a k-mesh, which is shifted off Γ, lacks the crystal's symmetry. For 107 bulk crystals with that warning, the HSE06 gaps were within 0.1 eV of VASP's. Its effect on the slabs is untested.", "warnings": ["Nothing tests how far the two crystals would react in time, or whether this interface could be grown. Other faces, endings or oxygen contents can give very different values."], "caution": "Some of these results are doubtful; see the notes after them.", "substrate": {"formula": "CaF2", "space_group": "Fm-3m", "lattice_lengths_A": [5.427, 5.427, 5.427], "face": "(110)", "cells_in_the_ending": 1, "outer_planes_before_relaxing": "CaF₂, CaF₂ at 1.9 Å", "on_the_relaxed_bare_face": "each element's outermost atom lies at a depth of 0.0 Å for F and 0.2 Å for Ca", "hse06_gap_eV": 9.49, "r2scan_rvv10_gap_without_spin_orbit_coupling_eV": 7.94, "spin_orbit_coupling_included": false, "bare_ionisation_energy_eV": 8.78, "bare_electron_affinity_eV": -0.71}, "film": {"formula": "LaOS", "space_group": "Cmce", "lattice_lengths_A": [13.189, 5.927, 5.923], "face": "(201)", "cells_in_the_ending": 1, "outer_planes_before_relaxing": "O, LaS at 0.4 Å, LaS at 1.8 Å, O₂ at 2.2 Å (the cut goes through a plane of O₂, and leaves it partly filled, with O)", "on_the_relaxed_bare_face": "each element's outermost atom lies at a depth of 0.0 Å for S, 0.1 Å for O and 0.4 Å for La", "note": "The lattice lengths are the unstrained crystal's, and the bare levels the strained film's.", "hse06_gap_eV": 2.51, "r2scan_rvv10_gap_without_spin_orbit_coupling_eV": 1.82, "spin_orbit_coupling_included": true, "bare_ionisation_energy_eV": 4.68, "bare_electron_affinity_eV": 2.17}, "fit": "2 cells of LaOS(201) on 5 of CaF₂(110), with [11-2] along [1-11], in 104.1 Å² and 258 atoms; the film is strained by +2.6% and −3.5% in the plane and +0.5% along its normal", "values": {"valence_offset_eV": 4.98, "conduction_offset_eV": -2.0, "work_of_separation_J_per_m2": 0.79, "shortest_distance_across_A": 2.19, "interface_dipole_eV": 0.88, "alignment": "straddling (type I), with the lower conduction edge in LaOS and the higher valence edge in LaOS"}, "standard_errors": {}, "definitions": {"valence_offset_eV": "The film's valence edge less the substrate's.", "conduction_offset_eV": "The film's conduction edge less the substrate's.", "work_of_separation_J_per_m2": "The energy to part the interface into two relaxed slabs, with the film still strained.", "shortest_distance_across_A": "The shortest distance between an atom of the substrate and one of the film.", "interface_dipole_eV": "How far joining raises the film's levels against the substrate's, from where a common vacuum level puts them."}, "search": ["the learned potential PET-MAD, with D3's dispersion, relaxed 32 placings, and has a work of separation of 0.89 J/m² for this one", "CaF₂ ends, before relaxing and in one cell of its face, in CaF₂, CaF₂ at 1.9 Å", "LaOS ends, before relaxing and in one cell of its face, in O, LaS at 0.4 Å, LaS at 1.8 Å, O₂ at 2.2 Å (the cut goes through a plane of O₂, and leaves it partly filled, with O)"], "other_endings": [], "bonding": "shortest distance across 2.19 Å (O–Ca, the film's atom first); contacts within 1.17 times their covalent radii and 0.7 Å of both atoms' shortest: O–Ca 1.9 per nm² at 2.19–2.30 Å, La–F 5.8 per nm² at 2.48–2.78 Å, S–Ca 1.9 per nm² at 3.05–3.07 Å", "structure": {"cell_A": [[-7.675, 5.427, 0.0], [-3.837, -10.854, 0.0], [0.0, 0.0, 53.76]], "symbols": "Ca F F Ca F F Ca F F Ca F F Ca F F Ca F F Ca F F Ca F F Ca F F Ca F F Ca F F Ca F F Ca F F Ca F F Ca F F Ca F F Ca F F Ca F F Ca F F Ca F F Ca F F Ca F F Ca F F Ca F F Ca F F Ca F F Ca F F Ca F F Ca F F Ca F F Ca F F Ca F F Ca F F Ca F F Ca F F Ca F F Ca F F Ca F F Ca F F Ca F F Ca F F Ca F F Ca F F Ca F F Ca F F Ca F F Ca F F Ca F F Ca F F Ca F F O La S S La O O La S S La O O La S S La O O La S S La O O La S S La O O La S S La O O La S S La O O La S S La O O La S S La O O La S S La O O La S S La O O La S S La O O La S S La O O La S S La O O La S S La O O La S S La O O La S S La O O La S S La O", "substrate_atoms": 150, "positions_from_the_learned_potential_A": [[-5.75, -2.71, 7.51], [-7.67, -1.43, 7.34], [-7.67, -4.0, 7.33], [-7.67, -5.43, 9.19], [-5.75, -4.08, 9.29], [-5.75, -1.35, 9.29], [-5.76, -2.71, 11.21], [-7.67, -1.36, 11.17], [-7.67, -4.07, 11.17], [-7.67, -5.43, 13.1], [-5.76, -4.07, 13.1], [-5.76, -1.36, 13.1], [-5.76, -2.71, 15.02], [-7.67, -1.36, 15.02], [-7.67, -4.07, 15.02], [-7.67, -5.43, 16.94], [-5.76, -4.07, 16.94], [-5.76, -1.36, 16.94], [-5.76, -2.71, 18.86], [-7.67, -1.36, 18.86], [-7.67, -4.07, 18.86], [-7.67, -5.41, 20.73], [-5.75, -4.07, 20.8], [-5.77, -1.36, 20.77], [-5.77, -2.72, 22.66], [-7.6, -1.31, 22.72], [-7.7, -4.01, 22.64], [-7.76, -5.32, 24.49], [-5.83, -4.13, 24.56], [-5.79, -1.38, 24.93], [-5.75, 2.71, 7.51], [-7.67, 4.0, 7.34], [-7.67, 1.43, 7.33], [-7.67, -0.0, 9.19], [-5.75, 1.35, 9.29], [-9.59, -6.78, 9.29], [-5.76, 2.71, 11.21], [-7.67, 4.07, 11.17], [-7.67, 1.35, 11.17], [-7.67, -0.0, 13.1], [-5.76, 1.36, 13.1], [-9.59, -6.78, 13.1], [-5.76, 2.71, 15.02], [-7.67, 4.07, 15.02], [-7.67, 1.36, 15.02], [-7.67, -0.0, 16.94], [-5.76, 1.36, 16.94], [-9.59, -6.78, 16.94], [-5.76, 2.71, 18.86], [-7.67, 4.07, 18.86], [-7.67, 1.36, 18.86], [-7.68, 0.01, 20.75], [-5.76, 1.36, 20.8], [-9.55, -6.79, 20.85], [-5.72, 2.72, 22.76], [-7.57, 4.1, 22.82], [-7.62, 1.4, 22.7], [-7.71, 0.08, 24.5], [-5.67, 1.3, 24.69], [-9.32, -6.89, 24.9], [-1.92, -2.71, 7.51], [-3.83, -1.43, 7.34], [-3.83, -4.0, 7.33], [-3.84, -5.43, 9.19], [-1.92, -4.08, 9.29], [-1.92, -1.35, 9.29], [-1.92, -2.71, 11.21], [-3.84, -1.36, 11.17], [-3.84, -4.07, 11.17], [-3.84, -5.43, 13.1], [-1.92, -4.07, 13.1], [-1.92, -1.36, 13.1], [-1.92, -2.71, 15.02], [-3.84, -1.36, 15.02], [-3.84, -4.07, 15.02], [-3.84, -5.43, 16.94], [-1.92, -4.07, 16.94], [-1.92, -1.36, 16.94], [-1.92, -2.71, 18.86], [-3.84, -1.36, 18.86], [-3.84, -4.07, 18.86], [-3.85, -5.4, 20.79], [-1.92, -4.07, 20.82], [-1.89, -1.36, 20.84], [-1.89, -2.68, 22.76], [-3.91, -1.38, 22.67], [-3.82, -4.03, 22.74], [-3.7, -5.23, 24.7], [-1.85, -4.01, 24.64], [-1.94, -1.28, 24.58], [-5.75, -8.14, 7.51], [-7.67, -6.85, 7.34], [-3.83, 1.43, 7.33], [-3.84, -0.0, 9.19], [-1.92, 1.35, 9.29], [-5.75, -6.78, 9.29], [-5.76, -8.14, 11.21], [-7.67, -6.78, 11.17], [-3.84, 1.35, 11.17], [-3.84, -0.0, 13.1], [-5.76, -9.5, 13.1], [-5.76, -6.78, 13.1], [-5.76, -8.14, 15.02], [-7.67, -6.78, 15.02], [-3.84, 1.36, 15.02], [-3.84, -0.0, 16.94], [-1.92, 1.36, 16.94], [-5.76, -6.78, 16.94], [-5.76, -8.14, 18.86], [-7.67, -6.78, 18.86], [-3.84, 1.36, 18.86], [-3.85, -0.02, 20.72], [-1.93, 1.32, 20.73], [-5.75, -6.79, 20.78], [-5.75, -8.23, 22.59], [-7.55, -6.77, 22.8], [-3.85, 1.37, 22.64], [-3.76, -0.01, 24.45], [-5.72, -9.37, 24.55], [-6.64, -6.64, 26.05], [-9.59, -2.71, 7.51], [-3.83, -6.85, 7.34], [-3.83, -9.43, 7.33], [-11.51, -5.43, 9.19], [-9.59, -4.08, 9.29], [-9.59, -1.35, 9.29], [-9.59, -2.71, 11.21], [-3.84, -6.78, 11.17], [-3.84, -9.5, 11.17], [0.0, 0.0, 13.1], [-9.59, -4.07, 13.1], [-9.59, -1.36, 13.1], [-9.59, -2.71, 15.02], [-3.84, -6.78, 15.02], [-3.84, -9.5, 15.02], [-7.67, 5.43, 16.94], [-9.59, -4.07, 16.94], [-9.59, -1.36, 16.94], [-9.59, -2.71, 18.86], [-3.84, -6.78, 18.86], [-3.84, -9.5, 18.86], [-11.48, -5.44, 20.76], [-9.59, -4.06, 20.79], [-9.65, -1.34, 20.88], [-9.66, -2.68, 22.76], [-4.1, -6.72, 22.96], [-3.88, -9.49, 22.63], [-0.12, 0.01, 24.65], [-9.71, -4.31, 24.39], [-9.6, -1.17, 24.49], [-5.12, -7.76, 46.28], [-3.14, -6.93, 45.9], [-9.89, -6.25, 46.43], [-8.09, -2.24, 44.9], [-5.95, -8.63, 44.5], [-3.7, -8.12, 44.01], [-0.97, 0.1, 44.25], [-10.1, -4.72, 43.85], [-7.44, -6.11, 43.63], [-5.93, -5.03, 42.62], [-3.16, -6.73, 42.2], [-9.44, -3.28, 41.99], [-10.55, -5.94, 41.89], [-5.28, 3.0, 41.65], [-5.91, -8.06, 41.44], [-1.61, 1.08, 40.3], [-9.85, -4.57, 40.07], [-7.56, -3.77, 39.76], [-8.49, -6.49, 39.77], [-6.23, -5.74, 39.46], [-3.52, -7.35, 39.16], [-9.67, -0.85, 38.14], [-5.04, 2.96, 37.85], [-5.64, -4.43, 37.55], [-6.62, -7.14, 37.54], [-5.26, -9.06, 37.23], [-9.66, -3.85, 37.01], [-9.26, -5.56, 35.87], [-6.0, -5.78, 35.64], [-1.78, 0.44, 35.33], [-4.64, -7.7, 35.34], [-10.05, -1.52, 35.03], [-7.34, -3.13, 34.73], [-7.73, -7.49, 33.72], [-5.02, -9.1, 33.42], [-7.54, 5.21, 33.12], [-10.44, -2.92, 33.11], [-9.08, -4.84, 32.81], [-5.81, -5.06, 32.58], [-5.38, -6.78, 31.44], [-9.8, -1.59, 31.21], [-9.5, -6.17, 30.9], [-8.42, -3.51, 31.01], [-4.29, 2.75, 30.63], [-5.31, -9.69, 30.3], [-3.83, -8.69, 29.15], [-8.87, -4.81, 29.01], [-7.66, -6.88, 28.64], [-6.55, -4.25, 28.8], [-5.35, -6.16, 28.29], [-8.61, -1.79, 28.1], [-8.84, -3.17, 26.55], [-4.52, 2.55, 26.77], [-4.51, -4.73, 26.83], [-3.2, -2.33, 46.28], [-1.22, -1.5, 45.9], [-7.98, -0.82, 46.43], [-6.17, 3.18, 44.9], [-4.03, -3.2, 44.5], [-1.79, -2.69, 44.01], [-2.89, -5.33, 44.25], [-8.18, 0.71, 43.85], [-5.52, -0.69, 43.63], [-4.01, 0.39, 42.62], [-1.24, -1.31, 42.2], [-7.52, 2.15, 41.99], [-8.63, -0.51, 41.89], [-7.2, -2.43, 41.65], [-3.99, -2.63, 41.44], [-3.53, -4.35, 40.3], [-7.93, 0.86, 40.07], [-5.64, 1.66, 39.76], [-6.58, -1.06, 39.77], [-4.31, -0.31, 39.46], [-1.6, -1.92, 39.16], [-7.75, 4.58, 38.14], [-6.96, -2.47, 37.85], [-3.72, 0.99, 37.55], [-4.7, -1.71, 37.54], [-3.34, -3.63, 37.23], [-7.74, 1.58, 37.01], [-7.35, -0.13, 35.87], [-4.08, -0.35, 35.64], [-3.7, -4.98, 35.33], [-2.72, -2.27, 35.34], [-8.13, 3.91, 35.03], [-5.42, 2.29, 34.73], [-5.81, -2.06, 33.72], [-3.1, -3.68, 33.42], [-9.46, -0.22, 33.12], [-8.52, 2.5, 33.11], [-7.16, 0.58, 32.81], [-3.89, 0.37, 32.58], [-3.41, -1.36, 31.46], [-7.92, 3.85, 31.18], [-7.5, -0.79, 30.93], [-6.56, 1.95, 30.98], [-6.15, -2.77, 30.58], [-3.45, -4.44, 30.32], [-1.96, -3.39, 29.26], [-6.87, 0.51, 29.09], [-5.34, -1.51, 28.67], [-4.7, 1.29, 28.93], [-3.19, -0.54, 28.45], [-7.61, 4.48, 27.85], [-7.41, 2.55, 26.99], [-5.9, -2.95, 26.87], [-3.58, 0.52, 26.6]], "relaxed_positions_A": [[-5.75, -2.71, 7.51], [-7.67, -1.43, 7.34], [-7.67, -4.0, 7.33], [-7.67, -5.43, 9.19], [-5.75, -4.08, 9.29], [-5.75, -1.35, 9.29], [-5.76, -2.71, 11.21], [-7.67, -1.36, 11.17], [-7.67, -4.07, 11.17], [-7.67, -5.43, 13.1], [-5.76, -4.07, 13.1], [-5.76, -1.36, 13.1], [-5.76, -2.71, 15.02], [-7.67, -1.36, 15.02], [-7.67, -4.07, 15.02], [-7.67, -5.43, 16.94], [-5.76, -4.07, 16.94], [-5.76, -1.36, 16.94], [-5.76, -2.71, 18.86], [-7.67, -1.36, 18.86], [-7.67, -4.07, 18.86], [-7.67, -5.41, 20.75], [-5.74, -4.07, 20.78], [-5.77, -1.36, 20.74], [-5.76, -2.7, 22.68], [-7.59, -1.29, 22.71], [-7.69, -3.98, 22.62], [-7.77, -5.32, 24.47], [-5.84, -4.14, 24.5], [-5.78, -1.4, 24.88], [-5.75, 2.71, 7.51], [-7.67, 4.0, 7.34], [-7.67, 1.43, 7.33], [-7.67, -0.0, 9.19], [-5.75, 1.35, 9.29], [-9.59, -6.78, 9.29], [-5.76, 2.71, 11.21], [-7.67, 4.07, 11.17], [-7.67, 1.35, 11.17], [-7.67, 0.0, 13.1], [-5.76, 1.36, 13.1], [-9.59, -6.78, 13.1], [-5.76, 2.71, 15.02], [-7.67, 4.07, 15.02], [-7.67, 1.36, 15.02], [-7.67, 0.0, 16.94], [-5.76, 1.36, 16.94], [-9.59, -6.78, 16.94], [-5.76, 2.71, 18.86], [-7.67, 4.07, 18.86], [-7.67, 1.36, 18.86], [-7.68, 0.01, 20.77], [-5.76, 1.36, 20.78], [-9.56, -6.8, 20.83], [-5.73, 2.73, 22.77], [-7.59, 4.13, 22.81], [-7.63, 1.41, 22.67], [-7.71, 0.08, 24.52], [-5.66, 1.27, 24.62], [-9.32, -6.92, 24.85], [-1.92, -2.71, 7.51], [-3.83, -1.43, 7.34], [-3.83, -4.0, 7.33], [-3.84, -5.43, 9.19], [-1.92, -4.08, 9.29], [-1.92, -1.35, 9.29], [-1.92, -2.71, 11.21], [-3.84, -1.36, 11.17], [-3.84, -4.07, 11.17], [-3.84, -5.43, 13.1], [-1.92, -4.07, 13.1], [-1.92, -1.36, 13.1], [-1.92, -2.71, 15.02], [-3.84, -1.36, 15.02], [-3.84, -4.07, 15.02], [-3.84, -5.43, 16.94], [-1.92, -4.07, 16.94], [-1.92, -1.36, 16.94], [-1.92, -2.71, 18.86], [-3.84, -1.36, 18.86], [-3.84, -4.07, 18.86], [-3.85, -5.41, 20.82], [-1.92, -4.07, 20.79], [-1.89, -1.36, 20.81], [-1.89, -2.68, 22.74], [-3.9, -1.36, 22.64], [-3.82, -4.0, 22.71], [-3.7, -5.22, 24.7], [-1.85, -4.03, 24.58], [-1.96, -1.33, 24.57], [-5.75, -8.14, 7.51], [-7.67, -6.85, 7.34], [-3.83, 1.43, 7.33], [-3.84, -0.0, 9.19], [-1.92, 1.35, 9.29], [-5.75, -6.78, 9.29], [-5.76, -8.14, 11.21], [-7.67, -6.78, 11.17], [-3.84, 1.35, 11.17], [-3.84, 0.0, 13.1], [-5.76, -9.5, 13.1], [-5.76, -6.78, 13.1], [-5.76, -8.14, 15.02], [-7.67, -6.78, 15.02], [-3.84, 1.36, 15.02], [-3.84, 0.0, 16.94], [-1.92, 1.36, 16.94], [-5.76, -6.78, 16.94], [-5.76, -8.14, 18.86], [-7.67, -6.78, 18.86], [-3.84, 1.36, 18.86], [-3.86, -0.01, 20.73], [-1.96, 1.32, 20.7], [-5.75, -6.79, 20.74], [-5.74, -8.22, 22.58], [-7.55, -6.75, 22.76], [-3.84, 1.39, 22.62], [-3.73, 0.0, 24.44], [-5.63, -9.47, 24.46], [-6.66, -6.67, 25.97], [-9.59, -2.71, 7.51], [-3.83, -6.85, 7.34], [-3.83, -9.43, 7.33], [-11.51, -5.43, 9.19], [-9.59, -4.08, 9.29], [-9.59, -1.35, 9.29], [-9.59, -2.71, 11.21], [-3.84, -6.78, 11.17], [-3.84, -9.5, 11.17], [0.0, 0.0, 13.1], [-9.59, -4.07, 13.1], [-9.59, -1.36, 13.1], [-9.59, -2.71, 15.02], [-3.84, -6.78, 15.02], [-3.84, -9.5, 15.02], [-7.67, 5.43, 16.94], [-9.59, -4.07, 16.94], [-9.59, -1.36, 16.94], [-9.59, -2.71, 18.86], [-3.84, -6.78, 18.86], [-3.84, -9.5, 18.86], [-11.48, -5.42, 20.78], [-9.55, -4.08, 20.73], [-9.65, -1.35, 20.86], [-9.66, -2.69, 22.75], [-4.12, -6.66, 22.92], [-3.86, -9.36, 22.45], [-0.09, -0.13, 24.79], [-9.78, -4.43, 24.2], [-9.6, -1.17, 24.43], [-5.12, -7.76, 46.28], [-3.15, -6.93, 45.89], [-9.9, -6.25, 46.43], [-8.09, -2.25, 44.89], [-5.95, -8.63, 44.5], [-3.71, -8.12, 44.0], [-0.98, 0.09, 44.24], [-10.1, -4.72, 43.84], [-7.44, -6.12, 43.63], [-5.93, -5.04, 42.62], [-3.16, -6.74, 42.2], [-9.44, -3.28, 41.98], [-10.55, -5.94, 41.89], [-5.28, 3.0, 41.65], [-5.91, -8.06, 41.43], [-1.61, 1.08, 40.29], [-9.86, -4.57, 40.06], [-7.56, -3.77, 39.75], [-8.5, -6.49, 39.76], [-6.24, -5.74, 39.45], [-3.52, -7.35, 39.15], [-9.67, -0.85, 38.14], [-5.04, 2.96, 37.84], [-5.64, -4.43, 37.54], [-6.62, -7.14, 37.53], [-5.26, -9.06, 37.23], [-9.67, -3.85, 37.0], [-9.27, -5.56, 35.87], [-6.0, -5.78, 35.64], [-1.79, 0.44, 35.33], [-4.64, -7.7, 35.34], [-10.06, -1.52, 35.02], [-7.34, -3.14, 34.72], [-7.73, -7.49, 33.71], [-5.03, -9.11, 33.42], [-7.54, 5.21, 33.11], [-10.44, -2.93, 33.1], [-9.08, -4.85, 32.8], [-5.81, -5.06, 32.57], [-5.39, -6.77, 31.42], [-9.81, -1.59, 31.21], [-9.5, -6.18, 30.88], [-8.44, -3.51, 30.97], [-4.3, 2.74, 30.63], [-5.29, -9.7, 30.25], [-3.84, -8.7, 29.1], [-8.87, -4.83, 29.01], [-7.64, -6.88, 28.62], [-6.56, -4.23, 28.77], [-5.34, -6.15, 28.3], [-8.65, -1.74, 27.85], [-8.87, -3.27, 26.44], [-4.52, 2.57, 26.79], [-4.55, -4.74, 26.79], [-3.2, -2.33, 46.28], [-1.23, -1.5, 45.89], [-7.98, -0.82, 46.43], [-6.17, 3.18, 44.89], [-4.03, -3.21, 44.5], [-1.79, -2.69, 44.0], [-2.89, -5.33, 44.24], [-8.18, 0.7, 43.84], [-5.52, -0.69, 43.63], [-4.01, 0.39, 42.62], [-1.24, -1.31, 42.2], [-7.53, 2.15, 41.98], [-8.63, -0.51, 41.89], [-7.2, -2.43, 41.65], [-4.0, -2.63, 41.43], [-3.53, -4.35, 40.29], [-7.94, 0.85, 40.06], [-5.64, 1.65, 39.75], [-6.58, -1.07, 39.76], [-4.32, -0.31, 39.45], [-1.6, -1.92, 39.15], [-7.75, 4.58, 38.14], [-6.96, -2.47, 37.84], [-3.72, 0.99, 37.54], [-4.7, -1.72, 37.53], [-3.34, -3.63, 37.23], [-7.75, 1.57, 37.0], [-7.35, -0.14, 35.87], [-4.08, -0.36, 35.64], [-3.71, -4.99, 35.33], [-2.72, -2.28, 35.34], [-8.14, 3.9, 35.02], [-5.42, 2.29, 34.72], [-5.81, -2.06, 33.71], [-3.11, -3.68, 33.42], [-9.46, -0.22, 33.11], [-8.52, 2.5, 33.1], [-7.16, 0.58, 32.8], [-3.89, 0.36, 32.57], [-3.42, -1.33, 31.43], [-7.93, 3.85, 31.19], [-7.51, -0.8, 30.91], [-6.58, 1.93, 30.94], [-6.16, -2.77, 30.59], [-3.44, -4.45, 30.26], [-1.98, -3.37, 29.2], [-6.9, 0.5, 29.06], [-5.37, -1.5, 28.62], [-4.73, 1.29, 28.88], [-3.22, -0.53, 28.44], [-7.57, 4.44, 27.73], [-7.42, 2.5, 26.88], [-5.93, -2.95, 26.85], [-3.55, 0.55, 26.56]], "largest_force_eV_per_A": 0.049}, "notes_on_the_results": {"warnings": ["LaOS's bare levels, and so the dipole, are those of its partly filled plane, and may be far from a real surface's. So may the line-up, where the crystals hardly bond.", "The joined cell has rearranged, moving an atom of F in CaF₂ by 1.6 Å and an atom of S in LaOS by 1.4 Å, and another search could end elsewhere.", "The crystals have begun to react or mix, and the values include that. These atoms have lost at least half of their shortest bonds to their own crystal, and are bonded to the other: 1 F of CaF₂ (from Ca to La).", "Alone, the slab of LaOS has rearranged, moving an atom of S by 1.2 Å, much as in the joined cell. Its bare levels are that slab's, and the work is measured against it."]}, "run_times": ["structure search with the learned potential PET-MAD and D3 (258 atoms): 607 s on 16 vCPUs (AMD EPYC).", "r²SCAN+rVV10 potentials and edges of a bulk crystal in our DFT code, 2 runs (3 to 12 atoms): 8 to 9 s each on 16 vCPUs (AMD EPYC, Intel Xeon).", "HSE06 band edges of a bulk crystal in our DFT code, 2 runs (3 to 12 atoms): 5 to 12 s each on 16 vCPUs (AMD EPYC, Intel Xeon).", "r²SCAN+rVV10 relaxation of a slab in our DFT code, 3 runs (108 to 258 atoms): 118 to 889 s each on 16 vCPUs (AMD EPYC, Intel Xeon).", "r²SCAN+rVV10 single point of a slab in our DFT code (258 atoms): 335 s on 60 vCPUs (Intel Xeon).", "r²SCAN+rVV10 single point of a slab in our DFT code, 2 runs (108 to 150 atoms): 65 to 182 s each on 16 vCPUs (Intel Xeon)."]}